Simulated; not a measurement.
{"reaction": "Cu(acac)2 + CH3OH → Cu(CH3O)(acac) + Hacac", "what": "Protolysis in the gas: the CH3O of CH3OH takes the place of acac on Cu, and that leaves with its H.", "abbreviations": {"Hacac": "acetylacetone (enol), C5H8O2", "acac": "acetylacetonate, C5H7O2"}, "about": "One reaction of two uncharged molecules in the gas. The first is a precursor for atomic layer or chemical vapour deposition, a fragment of one or the product of its earlier exchanges, and the other a co-reactant, etchant, by-product or radical that it may meet. Such reactions run where doses overlap, and are only analogues of those on a surface. The reaction was listed by rule, so the same pair may react faster in another way, and its molecules may never have been made. Each is taken as a monomer, though some, such as BH3 and many of Al's, dimerise. Formulas show which atoms are joined, and no multiple bonds.", "method": {"program": "PySCF 2.15.1, in Gaussian basis sets with density fitting. Elements beyond Kr have scalar-relativistic core potentials, and lighter ones no relativity.", "search": "The learned potential OrbMol-v2 searched each molecule's shapes, conformers and spins. It sought the path from random guesses with the bonds half made, and by drawing the free molecules together, and followed each saddle down on both sides. Isomers of one complex are taken to interconvert freely.", "structures": "The lowest few forms of each molecule and the lowest path's saddles were relaxed in ωB97X-D3(BJ), in def2-TZVP with def2-SVP on C and H. So were that path's intermediates, and the reactants' complex and the deepest one where the potential binds them by over 34 kJ/mol, in one whole spin. That functional also gave the harmonic vibrations (by finite differences), the dipoles, the Mayer bond orders and the Hirshfeld charges, whose free atoms are spherical, spin-restricted Hartree–Fock ones.", "energies": "Single points on those structures in def2-TZVPD, with no counterpoise correction. ωB97M-V is the main method, and each molecule has the spin that is lowest in it. Open shells are unrestricted, and so is a singlet saddle, pair's complex or molecule with a partly filled d shell, where ωB97X-D3(BJ) finds that lower. Those states were tested for stability only in that functional, from which the others start. The d⁰ molecules of Cr, Ru and Os were tested too, unless a doubt says otherwise, but are taken as open shells only where all four functionals prefer that by 8 kJ/mol or more, since exact exchange favours it. Other singlet molecules are restricted and untested. r²SCAN has no exact exchange, and usually puts barriers too low. Spin–orbit coupling is left out, but for the levels of free O, OH and halogen atoms, which are from separate first-order PBE0 runs in our DFT code.", "thermal_terms": "Ideal gases at 1 bar, of rigid rotors with unscaled harmonic vibrations, each in one conformer. The entropy of modes under about 100 cm⁻¹ is damped by Grimme's formula. All the methods share these terms.", "rates": "Transition-state theory from the free reactants over each saddle, with Eckart's tunnelling. That is in series with their meeting, as hard spheres 5 Å across, and with the products' parting, by detailed balance with such a meeting (or for a single product, with its falling apart at kT/h). They're forward rates, in the limit of high pressure, with any complex in a steady state. An error of 10 kJ/mol changes one eightfold at 300 °C. The shared entropies' error can be tenfold too, and isn't in the spread."}, "known_errors": ["Against measurements on small molecules, ωB97M-V missed three of our five marks. Its reaction enthalpies are off by 7 kJ/mol on average (8%) in 27 cases with no transition metal, which passed, and by 20 (24%) in 14 with one, which missed. Its 16 rates of abstraction are off threefold on average, which passed. Its 12 other rates are off twentyfold, and their changes between like cases by 106%, which missed. The worst are its only two of transition metals: Ti(NMe2)4 with NH3 is ten million times too slow, for no known reason, and Fe(CO)4 with H2, which changes spin, 20,000 times too fast. Its 20 activation energies are off by 7 kJ/mol (42%), which missed. In that order CCSD(T), which lacks that Ti case, is off by 6%, 16%, elevenfold, eightfold and 21%. Four more cases have no calculated rate. Nearly all the rates are of silanes and germanes, and none is of Mo, W, Ru, Rh or Ir, nor of an exchange between centres, a silylation, an addition to an oxo or a transfer of O.", "In 47 random cases with a rate, most of them small, a separate search from other random starts gave one over ten times higher in 1 (2%), by 300,000 times, and over ten times lower in 2.", "DFT refines only the potential's lowest saddle for a stage, unless that fails. "], "molecules": {"Cu(acac)2": {"spin": "doublet", "reacting_bonds": ["Cu–O 1.92 Å, order 0.58; summed over that group's 2 donor atoms, 1.16"], "charges_e": ["Cu +0.65"], "dipole_D": 0.0, "symmetry_number": 4}, "CH3OH": {"spin": "singlet", "reacting_bonds": ["H–O 0.96 Å, order 0.98"], "dipole_D": 1.78, "symmetry_number": 1}, "Cu(CH3O)(acac)": {"spin": "doublet", "reacting_bonds": ["Cu–O 1.77 Å, order 0.97"], "charges_e": ["Cu +0.64"], "dipole_D": 4.07, "symmetry_number": 1}, "Hacac": {"spin": "singlet", "reacting_bonds": ["H–O 1.01 Å, order 0.86"], "dipole_D": 3.23, "symmetry_number": 1}}, "reaction_enthalpy_at_298_K_kJ_mol": {"ωB97M-V": 104.0, "PW6B95-D3(BJ)": 102.5, "PBE0-D3(BJ)": 97.5, "r²SCAN-D4": 96.3, "range": "7.7 kJ/mol, 8% of their mean size", "signs": "agree"}, "of_which_zero_point_kJ_mol": -0.4, "reaction_entropy_at_298_K_J_mol_K": 44.6, "ωB97M-V_reaction_free_energy_at_1_bar_kJ_mol": {"100 °C": 87.4, "200 °C": 83.1, "300 °C": 78.9, "400 °C": 74.7}, "paths": [{"whole_spin": "doublet", "tries": 72, "path": "The lowest found. A lower one may exist.", "stages": [{"no_barrier": "On the potential the free products can fall together into the reactants' complex with no barrier. ωB97X-D3(BJ) single points at 20 places on that approach, from +7 to -141 kJ/mol over those molecules in their lowest spins, show none over 4 kJ/mol, though one between two of them wouldn't show, and that functional and basis tend to bind more than ωB97M-V does."}], "lowest_complexes_found": [{"what": "the reactants' complex", "enthalpy_over_the_free_reactants_at_298_K_kJ_mol": {"ωB97M-V": -32.1, "PW6B95-D3(BJ)": -27.0, "PBE0-D3(BJ)": -26.7, "r²SCAN-D4": -30.3, "range": "5.4 kJ/mol, 19% of their mean size", "signs": "agree"}, "entropy_at_298_K_J_mol_K": -138.0, "parting": ["Cu–O 1.93 Å, order 0.58; summed over that group's 2 donor atoms, 1.14", "H–O 0.97 Å, order 0.96"], "forming": ["Cu–O 2.41 Å, order 0.12", "H–O 2.63 Å, order 0.00"], "charge_on_the_first_reactants_atoms_e": -0.05, "spin_on_them": 1.0}]}], "rates": {"no_saddle": "The methods enter only by the reaction's free energy, so their agreement says nothing of the rate's error.", "°C": [100, 200, 300, 400], "log10_rate_constant_cm3_per_molecule_and_s": {"ωB97M-V": [-21.8, -18.7, -16.7, -15.2], "PW6B95-D3(BJ)": [-21.6, -18.5, -16.5, -15.1], "PBE0-D3(BJ)": [-20.9, -18.0, -16.1, -14.7], "r²SCAN-D4": [-20.7, -17.8, -16.0, -14.6], "range": [1.1, 0.9, 0.7, 0.6]}, "ωB97M-V_log10_chance_per_collision": [-12.4, -9.4, -7.4, -6.0], "ωB97M-V_limited_at_300_°C_by": "the products' parting, so this is only a ceiling, and the need to line up can make the real rate far lower"}, "run_times": ["search over shapes, conformers and spins, with the learned potential OrbMol-v2 (29 atoms): 70 s on 16 vCPUs (Intel Xeon).", "ωB97X-D3(BJ) relaxations and vibrations, and single points in four functionals, in PySCF (29 atoms): 5,651 s on 16 vCPUs (AMD EPYC).", "search over shapes, conformers and spins, with the learned potential OrbMol-v2, 3 runs (6 to 20 atoms): 12 to 94 s each on 4 vCPUs (AMD EPYC).", "ωB97X-D3(BJ) relaxations and vibrations, and single points in four functionals, in PySCF (6 atoms): 31 s on 4 vCPUs (AMD EPYC).", "ωB97X-D3(BJ) relaxations and vibrations, and single points in four functionals, in PySCF, 2 runs (15 to 20 atoms): 399 to 4,270 s each on 8 vCPUs (AMD EPYC).", "search for a reaction's path, with the learned potential OrbMol-v2 (35 atoms): 1,544 s on 16 vCPUs (AMD EPYC).", "ωB97X-D3(BJ) single points along a path, in PySCF (35 atoms): 3,666 s on 32 vCPUs (AMD EPYC).", "ωB97X-D3(BJ) relaxation of a complex, its vibrations, and single points in four functionals, in PySCF (35 atoms): 7,880 s on 32 vCPUs (AMD EPYC)."]}